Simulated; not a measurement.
{"formula": "Zr10GeSb6", "space_group": "P-31m", "property": "plasma frequency and Fermi velocity", "method": {"name": "r²SCAN", "program": "The DFT code and BoltzTraP2 26.3.1", "known_error": "In our tests on 28 metals, its plasma frequencies missed the measured ones by 13% in the median and were mostly too high, most of all in the magnets Fe and FeSn, at 1.7 and 2.6 times the measured."}, "notes": ["BoltzTraP2 interpolated the bands from 214 irreducible k-points. The sums over the Fermi surface are at 300 K, without spin–orbit coupling. The plasma frequency is Drude's, unscreened. All electrons are taken to have one mean free path λ, which isn't calculated. Correlations that make electrons heavier are left out."], "structure": {"cell": {"a": 8.558, "c": 5.848}, "sites": [["Zr", "2c", "1/3", "2/3", 0], ["Zr", "2d", "1/3", "2/3", 0.5], ["Zr", "6k", 0.2574, 0, 0.2629], ["Ge", "1a", 0, 0, 0], ["Sb", "6k", 0.3894, 0, 0.7507]], "relaxed_in": "r²SCAN", "starting_structure": "a guess, made by putting other elements into another crystal's structure, and relaxing or resizing it with learned potentials"}, "values": {"plasma_frequency_eV": 2.25, "rms_fermi_velocity_1e5_m_per_s": 2.63, "resistivity_times_mean_free_path_1e-16_ohm_m2": 29.9, "lowest_plasma_frequency_eV": 1.95, "highest_plasma_frequency_eV": 2.75, "resistivity_times_mean_free_path_along_best_axis_1e-16_ohm_m2": 21.8, "resistivity_times_mean_free_path_along_worst_axis_1e-16_ohm_m2": 36.8}, "ground_state": {"method": "r²SCAN", "program": "dft", "energy_above_hull_meV_per_atom": 0, "magnetic_order": "none"}, "notes_on_the_results": {"notes": ["The plasma frequency is 1.95 eV in the ab plane and 2.75 along c, with a root mean square of 2.25. On their own k-mesh, these sums have 0.61 states per eV and atom at the Fermi level.", "The resistivity times λ is 36.8 × 10⁻¹⁶ Ω m² in the ab plane and 21.8 along c, with a harmonic mean of 29.9."]}, "run_times": {"this_property": ["r²SCAN single point with band energies, 5 runs (17 atoms, 175 k-points): from 13 s (bands at 44 k-points) to 52 s (bands at 320 k-points) on 16 vCPUs (AMD EPYC), summing to 2.5 min.", "BoltzTraP2, band interpolation and Boltzmann transport, 3 runs (17 atoms): from 2 s (7 bands, 44 irreducible k-points) to 3 s (7 bands, 214 irreducible k-points) on 4 vCPUs (Intel Xeon), summing to 8 s.", "Together these used 41 vCPU-minutes."]}}